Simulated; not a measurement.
{"formula": "BaAu2Te2", "space_group": "I4_1/amd", "property": "Bader charges", "method": {"name": "r²SCAN+rVV10, with Bader's analysis of the density", "program": "our DFT code", "known_error": "In our tests on over 100 crystals, our DFT code's and VASP's mean charges of an element differed by 0.01 e in the median, and by about 0.3 e at most, in perchlorates, where our DFT code's match a calculation with all the electrons."}, "notes": ["A Bader charge is not an oxidation state: in a salt it's usually smaller, and in an alloy it also counts how the atoms share the space.", "Our own script averages the atoms' charges, and gives any maximum of the density on a bond between two like atoms of a non-metal or metalloid to those atoms.", "The values leave out spin–orbit coupling.", "The remaining notes are on the crystal's structure and ground state.", "The gap in r²SCAN+rVV10 is typically 20 to 30% too narrow, by our tests."], "caution": "The crystal's structure or ground state is in some doubt; see the notes after the results.", "structure": {"origin_choice": 2, "cell": {"a": 6.929, "c": 14.36}, "sites": [["Ba", "4a", 0, 0.75, 0.125], ["Au", "8d", 0, 0, 0.5], ["Te", "8e", 0, 0.25, 0.1164]], "relaxed_in": "r²SCAN+rVV10", "starting_structure": "a guess, made by putting other elements into another crystal's structure, and relaxing or resizing it with learned potentials"}, "values": {"mean_charges_e": {"Ba": 1.44, "Au": -0.25, "Te": -0.48}, "mean_basin_volumes_Å3": {"Ba": 28.8, "Au": 32.9, "Te": 38.9}}, "ground_state": {"method": "r²SCAN+rVV10", "program": "our DFT code", "energy_above_hull_meV_per_atom": 101, "magnetic_order": "none"}, "notes_on_the_results": {"notes": ["The remaining notes are on the crystal's structure and ground state.", "Another structure of this formula, one built by analogy with a form of BaAg₂Te₂, in space group Pnma, lies 49 meV per atom below the crystal."]}, "run_times": {"this_property": ["Our DFT code, r²SCAN+rVV10 single point with Bader charges (10 atoms, 147 k-points): 25 s on 4 vCPUs (AMD EPYC)."]}}